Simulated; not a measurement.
{"material": "amorphous Sb₂₂Ge₁₈S₆₀", "family": "chalcogenide glasses", "design": {"Ge": 18, "As": 0, "Sb": 22, "Si": 0, "Ga": 0, "chalcogens": {"S": 100}}, "nominal_atomic_percent": {"Sb": 22, "Ge": 18, "S": 60.0}, "method": "One small cell of this glass, which a learned potential quenched from the melt. r²SCAN-D3 in the DFT code relaxed the atoms without spin, in a cell whose volume the potential had set, and HSE06 was run on the result. A gap lies between a cell's highest filled and lowest empty levels at Γ. The gap without tail states leaves about four orbitals per hundred atoms out of each band. The formation energy is from the elements' crystals, with no correction. The quench is many orders of magnitude faster than any real melt's, and the glass has no hydrogen or pores, so a deposited film may be denser or lighter. This composition may crystallise or unmix when it is really melted. In tests r²SCAN-D3 lowered the potential's resting cells by 20 to 75 meV/atom, so the potential's structures are approximate.", "check_against_measurements": "None of these values has been checked against measurements.", "atoms_in_the_cell": {"Ge": 14, "S": 48, "Sb": 18}, "shows_crystalline_order": false, "formation_energy_ev_per_atom": -0.232, "r2scan_gap_ev": 1.22, "r2scan_gap_without_tail_states_ev": 2.207, "hse06_gap_ev": 1.598, "hse06_gap_without_tail_states_ev": 2.736, "relaxation": {"converged": true, "steps": 30, "energy_change_ev": -4.209, "largest_force_left_ev_per_angstrom": 0.034}, "structure_from_the_learned_potential": {"cubic_cell_side_angstrom": 13.121, "positions_angstrom": {"Ge": [[5.917, 7.739, 11.836], [7.357, 12.248, 8.648], [11.034, 9.869, 4.008], [9.012, 6.163, 11.02], [10.435, 0.293, 9.818], [1.613, 1.595, 4.436], [5.232, 10.048, 9.506], [4.694, 4.182, 3.749], [12.988, 9.553, 0.972], [12.609, 11.107, 10.526], [9.74, 6.529, 5.231], [11.276, 10.35, 7.721], [0.006, 4.757, 6.509], [12.516, 3.183, 1.576]], "S": [[12.898, 10.552, 2.996], [11.559, 7.662, 4.385], [8.146, 8.039, 11.952], [7.881, 0.105, 5.426], [3.197, 10.839, 9.962], [12.498, 0.382, 10.664], [3.21, 4.273, 2.079], [8.09, 7.863, 5.878], [4.395, 12.617, 4.523], [1.44, 10.791, 13.084], [5.339, 0.802, 9.019], [2.104, 7.007, 4.507], [10.497, 1.33, 7.861], [0.235, 3.886, 12.743], [11.005, 8.159, 7.936], [8.66, 4.29, 12.183], [12.775, 2.558, 5.517], [9.161, 10.013, 2.851], [5.608, 6.238, 3.56], [11.091, 9.163, 12.954], [6.194, 2.575, 3.477], [5.567, 5.843, 13.017], [3.289, 9.771, 6.183], [2.021, 6.931, 7.902], [3.653, 4.058, 5.77], [0.413, 1.25, 2.231], [10.618, 4.99, 6.692], [6.031, 10.669, 7.461], [5.862, 2.3, 12.344], [7.626, 3.516, 6.696], [11.25, 12.539, 0.558], [8.19, 5.924, 8.969], [0.119, 3.7, 8.746], [8.89, 0.904, 11.303], [4.747, 9.312, 12.935], [5.203, 7.807, 9.694], [10.38, 2.586, 1.621], [10.164, 11.119, 9.617], [6.819, 11.083, 10.656], [10.546, 11.18, 5.788], [2.561, 1.566, 10.886], [4.559, 4.408, 9.67], [0.976, 12.625, 5.273], [11.258, 6.249, 10.964], [8.977, 5.162, 3.675], [12.83, 4.758, 3.108], [0.629, 7.466, 1.155], [0.198, 11.01, 8.245]], "Sb": [[12.981, 1.409, 7.798], [7.585, 2.831, 10.442], [9.504, 3.246, 5.166], [6.092, 1.77, 5.82], [3.009, 12.171, 6.558], [8.541, 8.267, 8.278], [4.639, 0.222, 11.321], [3.815, 6.52, 6.2], [3.905, 3.88, 11.98], [11.547, 3.815, 11.041], [11.103, 0.492, 2.737], [3.364, 2.498, 8.71], [6.477, 11.329, 4.794], [9.475, 10.893, 0.527], [1.153, 8.552, 6.228], [3.923, 6.637, 1.783], [11.614, 6.456, 1.852], [2.609, 9.102, 11.676]]}}, "structure_relaxed_by_dft": {"cubic_cell_side_angstrom": 13.121, "positions_angstrom": {"Ge": [[5.932, 7.757, 11.886], [7.148, 12.359, 8.234], [10.99, 9.71, 4.279], [8.973, 6.083, 11.121], [10.415, 0.372, 9.634], [1.814, 1.844, 4.443], [4.691, 9.895, 8.917], [4.822, 4.526, 3.701], [13.092, 9.326, 1.263], [12.713, 11.28, 10.642], [9.686, 6.453, 5.46], [11.366, 10.328, 7.869], [0.031, 5.027, 6.942], [11.517, 3.885, 1.254]], "S": [[12.944, 10.239, 3.351], [11.494, 7.602, 4.826], [8.185, 7.985, 12.036], [7.996, 0.283, 4.485], [2.903, 10.928, 10.482], [12.355, 0.519, 10.713], [3.156, 4.46, 2.216], [7.999, 7.715, 6.065], [4.406, 12.851, 4.136], [1.702, 10.583, 0.653], [5.028, 0.446, 9.055], [2.023, 6.954, 4.469], [10.704, 1.178, 7.661], [12.931, 3.358, 12.712], [11.003, 8.182, 8.297], [8.495, 4.214, 12.209], [0.097, 2.876, 5.935], [9.232, 9.983, 2.978], [5.636, 6.592, 3.29], [11.25, 9.238, 13.085], [6.197, 2.883, 3.257], [5.293, 5.872, 12.879], [3.079, 9.94, 5.063], [2.43, 7.452, 7.826], [4.196, 4.508, 5.839], [0.608, 1.492, 2.484], [10.602, 4.956, 6.9], [6.345, 10.807, 6.603], [5.798, 2.165, 12.318], [7.791, 3.267, 6.664], [11.661, 12.429, 0.895], [8.139, 5.928, 9.079], [0.267, 3.884, 9.141], [8.699, 0.778, 11.028], [5.095, 9.462, 13.095], [4.957, 7.751, 9.909], [10.071, 2.314, 1.901], [10.24, 11.172, 9.679], [6.572, 10.893, 9.945], [10.478, 11.095, 5.969], [2.495, 1.066, 11.417], [4.161, 3.95, 9.468], [1.076, 13.008, 5.608], [11.193, 6.206, 11.121], [8.978, 5.158, 3.828], [12.548, 4.658, 3.106], [0.43, 7.185, 1.08], [0.296, 10.923, 8.33]], "Sb": [[0.375, 1.413, 7.989], [7.331, 2.804, 10.485], [9.752, 3.214, 5.241], [6.251, 1.777, 5.467], [3.304, 12.059, 6.208], [8.491, 8.277, 8.421], [4.514, 12.781, 11.387], [4.035, 7.026, 5.92], [3.582, 3.247, 11.772], [11.464, 3.761, 10.771], [11.548, 0.606, 2.973], [3.564, 2.095, 7.991], [6.493, 11.482, 4.264], [9.743, 10.986, 0.736], [1.218, 8.662, 6.062], [3.827, 6.748, 1.612], [11.273, 6.402, 1.899], [2.816, 9.116, 12.138]]}}, "run_times": ["a learned potential's quench at 0.5 K/ps in LAMMPS, 4 melts to a run, 4 runs (400 atoms): 8,030 to 8,087 s each on 4 vCPUs (Intel Xeon).", "a learned potential's quench of 6 small cells in LAMMPS (82 atoms): 236 s on 4 vCPUs (AMD EPYC).", "r²SCAN-D3 relaxation, 6 runs (80 to 82 atoms): 152 to 346 s each on 16 vCPUs (AMD EPYC, Intel Xeon).", "r²SCAN-D3 single point, 6 runs (80 to 82 atoms): 9 to 36 s each on 16 vCPUs (AMD EPYC, Intel Xeon).", "HSE06 single point, 6 runs (80 to 82 atoms): 72 to 149 s each on 16 vCPUs (AMD EPYC, Intel Xeon)."]}